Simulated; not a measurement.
{"formula": "Fr3KH4", "space_group": "Cmmm", "property": "orbital make-up of the electronic states", "method": {"name": "r²SCAN+rVV10, with Löwdin's projections of the states", "program": "our DFT code", "known_error": "In our tests on 61 crystals, our DFT code and VASP agreed within 0.05 eV on a centre and 1 point on a share nine times in ten, but another choice of orbitals often changes a share by 10 to 60% of itself, and typically moves a centre by 0.1 eV, or by 0.3 for an early metal's d and 0.7 for a metal's p."}, "notes": ["Our DFT code projects the states on free atoms' orbitals, made orthogonal by Löwdin's method, and our own script averages over energy, so counts and shares are approximate.", "A shell's centre is the mean energy of the middle 80% of its filled states, over all its element's atoms, and its marks are the means around their 10% and 90% points. Its count includes its share of the bonds, so a formally empty shell has one too.", "Energies are from the valence-band top, and states are counted down to −12 eV, or −17 for K 3p. A shell may have gaps between its marks, so its centre is a mean and needn't be a level. Weight in a distant band can pull a mark far out, and the centre too.", "The shares of the highest filled and the lowest empty state are means over any states that are degenerate with them. Those within 0.3 eV can differ, since a flatter band nearby can outweigh that state.", "The values leave out spin–orbit coupling.", "The remaining notes are on the crystal's structure and ground state.", "Nearly all the compounds of Fr from which the hull is built are copies of like elements' compounds, so a missing competing phase is likelier than usual.", "The gap in r²SCAN+rVV10 is typically 20 to 30% too narrow, by our tests."], "caution": "Some of these results are doubtful; see the notes after them.", "values": {"filled_shells": {"K 3p": {"electrons_per_atom": 6.0, "centre_eV": -13.84, "lower_mark_eV": -13.9, "upper_mark_eV": -13.8}, "H 1s": {"electrons_per_atom": 1.6, "centre_eV": -0.84, "lower_mark_eV": -1.8, "upper_mark_eV": -0.4}}, "shares_within_0.3_eV_of_the_valence_band_top_percent": {"H 1s": 86, "the rest": 14}, "shares_within_0.3_eV_of_the_conduction_band_bottom_percent": {"H 1s": 3, "the rest": 97}, "shares_of_the_highest_filled_state_percent": {"H 1s": 91, "the rest": 9}, "shares_of_the_lowest_empty_state_percent": {"H 1s": 1, "the rest": 99}}, "structure": {"cell": {"a": 8.86, "b": 12.485, "c": 4.394}, "sites": [["Fr", "2a", 0, 0, 0], ["Fr", "4f", 0.25, 0.25, 0.5], ["K", "2b", 0.5, 0, 0], ["H", "4h", 0.2702, 0, 0.5], ["H", "4i", 0, 0.263, 0]], "relaxed_in": "r²SCAN+rVV10", "starting_structure": "a guess, made by putting other elements into another crystal's structure, with its cell estimated from like compounds, by learned potentials and a fit to DFT's volumes"}, "ground_state": {"method": "r²SCAN+rVV10", "program": "our DFT code", "energy_above_hull_meV_per_atom": 25, "magnetic_order": "none"}, "notes_on_the_results": {"notes": ["The highest energy at which K 3p holds most of the states is −13.73 eV, and the next band begins 5.10 eV above that.", "The rest of the states lies in shells that aren't named, such as most elements' outer s, or in no orbital, as between the atoms. At the conduction-band bottom it is so large that the named shells are a poor description. Most metals' empty p shells aren't projected on, so their neighbours' counts and shares take in part of that weight."]}, "run_times": {"this_property": ["Our DFT code, r²SCAN+rVV10 single point with density of states (8 atoms, 96 k-points, 832-point k-mesh for the density of states): 28 s on 16 vCPUs (Intel Xeon)."]}}